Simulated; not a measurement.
{"material": "Fm-3m HfN(100) on Fm-3m Mg₂Ge(111)", "family": "metals on semiconductors and insulators", "design": {"substrate": "Mg2Ge", "film": "HfN", "fit": 1}, "method": "One abrupt interface between two stoichiometric slabs in vacuum, at 0 K, with the film strained to the substrate. Indices are on the axes of each space group's standard setting. Each crystal was relaxed beforehand in r²SCAN+rVV10 in VASP. The learned potential PET-MAD ranked its faces and endings, and with D3 chose the arrangement, and but for magnetic metals and some other magnets set the film's thinning and inner displacements and each slab's far face, which DFT holds as they are. r²SCAN+rVV10 in our DFT code (PAW, 480 eV, dipole correction) relaxed up to 6 Å on each side of the interface, and the same atoms of each slab alone, for up to three pairs of endings. The values are those of the pair with the highest work of separation less the cost of its two cuts, which is the potential's less what the bare slabs gain in DFT. Band edges are those of the unstrained bulk crystals in HSE06, plus any spin–orbit shift from r²SCAN in VASP, lined up by the atoms' potentials in each slab's middle, and followed to the interface along any field there.", "check_against_measurements": {"summary": "The barriers were compared with published measurements on 249 pairs, whatever face was measured and with a pair's two barriers related by its measured gap, and were 0.45 eV off for electrons and 0.53 for holes (root mean square), with the largest misses on wide gaps. Their differences between two substrates under one metal beat predicting none, though for electrons only narrowly without the gaps of over 5 eV, but those between two metals on one substrate didn't: they were 0.44 eV off against 0.38, though 70% of those measured at 0.2 eV or more had the right sign. The works were compared with those of 62 pairs, mostly from liquid drops on ceramics or glass and then raised by 28% (the median by which the solid metals' calculated surface energies exceed their liquids' measured surface tensions), and were 0.76 J/m² too high on average, most of all on nitrides, SiC and diamond, and their differences were worse than predicting none (1.04 against 0.54 J/m²). The dipole is unchecked. Where two metals' barriers were calculated to differ by 0.65 eV or more, the measured difference was typically a third of that, so a ranking of metals is the calculation's, and may not hold in real contacts. The 25 electron barriers that were calculated at 0.6 eV or less, with 1.5 eV or more for holes, were 0.5 eV too low on average. About a fifth of the library was added after this comparison: most of its magnets, ordered alloys and semimetals, every crystal of over 24 atoms, and those with Pr, Nd or a noble gas. Eleven electron barriers with those metals, seven of them Cr's, were then 0.77 eV off, or 0.43 without Cr on BN, which was 2.2 eV too low. Three more were stopped unfinished.", "properties": {"electron barrier": {"bar": "missed, with an error in a change of substrate of 0.63 eV, against a bar of 0.40 and 1.31 for predicting no change", "least_change_taken_as_resolved": "0.65 eV"}, "hole barrier": {"bar": "missed, with an error in a change of substrate of 0.80 eV, against a bar of 0.40 and 1.71 for predicting no change", "least_change_taken_as_resolved": "0.8 eV"}}, "failed": {"a barrier's change between two metals on one substrate": "an error of 0.44 eV, against a bar of 0.40 and 0.38 for predicting no change", "work of separation": "an error in a change of 1.04 J/m², against a bar of 0.45 and 0.54 for predicting no change"}}, "known_limit": "Against measurements of liquid metals on crystals with a gap, this method's works of separation did worse than predicting no change. They are those of ideal, clean faces, and can be many times the measured ones, above all on diamond, SiC and nitrides. Our DFT code often warns that a k-mesh, which is shifted off Γ, lacks the crystal's symmetry. For 107 bulk crystals with that warning, the HSE06 gaps were within 0.1 eV of VASP's. Its effect on the slabs is untested.", "warnings": ["Nothing tests how far the two crystals would react in time, or whether this interface could be grown. Other faces, endings or oxygen contents can give very different values."], "caution": "Some of these results are doubtful; see the notes after them.", "substrate": {"formula": "Mg2Ge", "space_group": "Fm-3m", "lattice_lengths_A": [6.343, 6.343, 6.343], "face": "(111)", "cells_in_the_ending": 1, "outer_planes_before_relaxing": "Mg, Ge at 0.9 Å, Mg at 1.8 Å", "on_the_relaxed_bare_face": "each element's outermost atom lies at a depth of 0.0 Å for Mg and 0.7 Å for Ge", "hse06_gap_eV": 0.42, "r2scan_rvv10_gap_without_spin_orbit_coupling_eV": 0.39, "spin_orbit_coupling_included": true, "bare_ionisation_energy_eV": 3.32, "bare_electron_affinity_eV": 2.9}, "film": {"formula": "HfN", "space_group": "Fm-3m", "lattice_lengths_A": [4.514, 4.514, 4.514], "face": "(100)", "cells_in_the_ending": 1, "outer_planes_before_relaxing": "HfN, HfN at 2.3 Å", "on_the_relaxed_bare_face": "each element's outermost atom lies at a depth of 0.0 Å for N and 0.2 Å for Hf", "note": "The lattice lengths are the unstrained crystal's, and the bare levels the strained film's.", "bare_work_function_eV": 2.19}, "fit": "5 cells of HfN(100) on 3 of Mg₂Ge(111), with [001] along [10-1], in 52.3 Å² and 123 atoms; the film is strained by +3.2% and −0.7% in the plane and −0.2% along its normal", "values": {"electron_barrier_eV": -0.12, "hole_barrier_eV": 0.54, "work_of_separation_J_per_m2": 1.07, "shortest_distance_across_A": 2.17, "interface_dipole_eV": -0.59}, "standard_errors": {"electron_barrier_eV": 0.2, "hole_barrier_eV": 0.2, "interface_dipole_eV": 0.2}, "definitions": {"electron_barrier_eV": "The substrate's conduction edge less the Fermi level.", "hole_barrier_eV": "The Fermi level less the substrate's valence edge.", "work_of_separation_J_per_m2": "The energy to part the interface into two relaxed slabs, with the film still strained.", "shortest_distance_across_A": "The shortest distance between an atom of the substrate and one of the film.", "interface_dipole_eV": "How far joining raises the film's levels against the substrate's, from where a common vacuum level puts them.", "standard_errors": "Rough allowances for tied endings, a field in a slab, charge in r²SCAN's bands or a semimetal's gap on the k-mesh. They aren't statistical, and leave out the method's own error."}, "search": ["the learned potential PET-MAD, with D3's dispersion, relaxed 32 placings, and has a work of separation of 1.01 J/m² for this one", "Mg₂Ge ends, before relaxing and in one cell of its face, in Mg, Ge at 0.9 Å, Mg at 1.8 Å", "HfN ends, before relaxing and in one cell of its face, in HfN, HfN at 2.3 Å"], "other_endings": [], "bonding": "shortest distance across 2.17 Å (N–Mg, the film's atom first); contacts within 1.17 times their covalent radii and 0.7 Å of both atoms' shortest: N–Mg 3.8 per nm² at 2.17–2.24 Å, Hf–Mg 1.9 per nm² at 3.07 Å, Hf–Ge 3.8 per nm² at 3.19–3.22 Å", "structure": {"cell_A": [[4.485, 0.0, 0.0], [-2.242, 11.652, 0.0], [0.0, 0.0, 50.4]], "symbols": "Mg Ge Mg Mg Ge Mg Mg Ge Mg Mg Ge Mg Mg Ge Mg Mg Ge Mg Mg Ge Mg Mg Ge Mg Mg Ge Mg Mg Ge Mg Mg Ge Mg Mg Ge Mg Mg Ge Mg Mg Ge Mg Mg Ge Mg Mg Ge Mg Mg Ge Mg Mg Ge Mg Mg Ge Mg Mg Ge Mg Mg Ge Mg Hf N Hf N Hf N Hf N Hf N Hf N Hf N Hf N Hf N Hf N Hf N Hf N Hf N Hf N Hf N Hf N Hf N Hf N Hf N Hf N Hf N Hf N Hf N Hf N Hf N Hf N Hf N Hf N Hf N Hf N", "substrate_atoms": 63, "positions_from_the_learned_potential_A": [[-0.0, 2.59, 6.55], [2.24, 11.65, 7.26], [2.24, 1.3, 8.26], [-2.24, 11.65, 10.05], [2.24, 1.29, 10.99], [-0.0, 2.59, 11.89], [2.24, 1.29, 13.73], [0.0, 2.59, 14.64], [0.0, 0.0, 15.56], [0.0, 2.59, 17.39], [0.0, 0.0, 18.3], [2.24, 1.29, 19.22], [0.0, 0.0, 21.05], [2.24, 1.29, 21.96], [0.0, 2.59, 22.88], [2.24, 1.29, 24.71], [-0.0, 2.59, 25.58], [4.48, 0.0, 26.53], [-0.0, 2.52, 28.22], [-0.0, 0.1, 29.38], [2.24, 1.49, 30.24], [2.24, 6.47, 6.55], [2.24, 3.88, 7.26], [0.0, 5.18, 8.26], [2.24, 3.88, 10.05], [0.0, 5.18, 10.99], [2.24, 6.47, 11.89], [-0.0, 5.18, 13.73], [2.24, 6.47, 14.64], [2.24, 3.88, 15.56], [2.24, 6.47, 17.39], [2.24, 3.88, 18.3], [-0.0, 5.18, 19.22], [2.24, 3.88, 21.05], [-0.0, 5.18, 21.96], [2.24, 6.47, 22.88], [-0.0, 5.18, 24.71], [2.24, 6.48, 25.62], [2.24, 3.89, 26.46], [2.24, 6.34, 28.33], [2.24, 3.85, 29.2], [-0.0, 4.75, 30.2], [-0.0, 10.36, 6.55], [-0.0, 7.77, 7.26], [2.24, 9.06, 8.26], [0.0, 7.77, 10.05], [2.24, 9.06, 10.99], [-0.0, 10.36, 11.89], [2.24, 9.06, 13.73], [0.0, 10.36, 14.64], [0.0, 7.77, 15.56], [0.0, 10.36, 17.39], [0.0, 7.77, 18.3], [2.24, 9.06, 19.22], [0.0, 7.77, 21.05], [2.24, 9.06, 21.96], [0.0, 10.36, 22.88], [2.24, 9.06, 24.71], [-0.0, 10.35, 25.68], [-0.0, 7.75, 26.67], [-0.0, 10.59, 28.38], [0.0, 7.55, 29.48], [2.24, 9.03, 29.52], [-0.0, 4.13, 43.66], [2.24, 4.13, 43.85], [2.24, 4.13, 41.51], [-0.01, 4.13, 41.53], [-0.01, 4.13, 39.26], [2.23, 4.13, 39.26], [2.23, 4.12, 36.97], [-0.01, 4.13, 36.99], [-0.01, 4.13, 34.68], [2.23, 4.13, 34.63], [2.24, 4.21, 32.41], [-0.01, 4.21, 32.38], [-0.0, 8.79, 43.66], [2.24, 8.79, 43.85], [2.24, 8.79, 41.51], [-0.01, 8.79, 41.53], [-0.01, 8.79, 39.26], [2.23, 8.79, 39.26], [2.23, 8.78, 37.03], [-0.01, 8.79, 37.08], [-0.01, 8.76, 34.87], [2.23, 8.79, 34.8], [2.23, 8.8, 32.71], [-0.01, 8.82, 32.62], [2.24, 6.46, 43.66], [-0.0, 6.46, 43.85], [-0.01, 6.46, 41.51], [2.24, 6.46, 41.53], [2.23, 6.46, 39.26], [-0.01, 6.46, 39.26], [-0.01, 6.43, 37.01], [2.24, 6.45, 37.04], [2.23, 6.42, 34.78], [-0.01, 6.45, 34.71], [-0.01, 6.64, 32.52], [2.23, 6.5, 32.55], [2.24, 1.8, 43.66], [-0.0, 1.8, 43.85], [-0.01, 1.8, 41.51], [2.24, 1.8, 41.53], [2.23, 1.8, 39.26], [-0.01, 1.8, 39.26], [-0.01, 1.82, 36.97], [2.24, 1.81, 37.01], [2.23, 1.82, 34.72], [-0.01, 1.8, 34.68], [-0.01, 1.62, 32.52], [2.24, 1.72, 32.4], [2.24, 11.12, 43.66], [-0.0, 11.12, 43.85], [-0.01, 11.12, 41.51], [2.24, 11.12, 41.53], [2.23, 11.12, 39.26], [-0.01, 11.12, 39.26], [-0.01, 11.14, 37.02], [2.24, 11.12, 37.07], [2.23, 11.14, 34.85], [-0.01, 11.11, 34.77], [-0.01, 11.01, 32.65], [2.23, 11.06, 32.63]], "relaxed_positions_A": [[-0.0, 2.59, 6.55], [2.24, 11.65, 7.26], [2.24, 1.3, 8.26], [-2.24, 11.65, 10.05], [2.24, 1.29, 10.99], [0.0, 2.59, 11.89], [2.24, 1.29, 13.73], [0.0, 2.59, 14.64], [0.0, 0.0, 15.56], [0.0, 2.59, 17.39], [0.0, 0.0, 18.3], [2.24, 1.29, 19.22], [0.0, 0.0, 21.05], [2.24, 1.29, 21.96], [0.0, 2.59, 22.88], [2.24, 1.29, 24.71], [-0.0, 2.58, 25.6], [4.49, -0.01, 26.56], [-0.0, 2.52, 28.28], [-0.0, 0.08, 29.44], [2.24, 1.47, 30.24], [2.24, 6.47, 6.55], [2.24, 3.88, 7.26], [0.0, 5.18, 8.26], [2.24, 3.88, 10.05], [0.0, 5.18, 10.99], [2.24, 6.47, 11.89], [0.0, 5.18, 13.73], [2.24, 6.47, 14.64], [2.24, 3.88, 15.56], [2.24, 6.47, 17.39], [2.24, 3.88, 18.3], [0.0, 5.18, 19.22], [2.24, 3.88, 21.05], [0.0, 5.18, 21.96], [2.24, 6.47, 22.88], [0.0, 5.18, 24.71], [2.24, 6.48, 25.62], [2.24, 3.89, 26.49], [2.24, 6.34, 28.37], [2.24, 3.85, 29.26], [-0.01, 4.8, 30.21], [-0.0, 10.36, 6.55], [-0.0, 7.77, 7.26], [2.24, 9.06, 8.26], [0.0, 7.77, 10.05], [2.24, 9.06, 10.99], [0.0, 10.36, 11.89], [2.24, 9.06, 13.73], [0.0, 10.36, 14.64], [0.0, 7.77, 15.56], [0.0, 10.36, 17.39], [0.0, 7.77, 18.3], [2.24, 9.06, 19.22], [0.0, 7.77, 21.05], [2.24, 9.06, 21.96], [0.0, 10.36, 22.88], [2.24, 9.06, 24.71], [-0.0, 10.34, 25.68], [0.0, 7.74, 26.67], [0.0, 10.52, 28.42], [0.0, 7.58, 29.48], [2.24, 9.02, 29.6], [-0.0, 4.15, 43.64], [2.24, 4.15, 43.84], [2.24, 4.15, 41.49], [-0.01, 4.15, 41.52], [-0.01, 4.15, 39.25], [2.23, 4.15, 39.25], [2.23, 4.13, 36.94], [-0.01, 4.15, 37.01], [-0.01, 4.16, 34.68], [2.23, 4.16, 34.65], [2.24, 4.22, 32.46], [-0.01, 4.22, 32.37], [-0.0, 8.81, 43.64], [2.24, 8.81, 43.84], [2.24, 8.81, 41.49], [-0.01, 8.81, 41.52], [-0.01, 8.81, 39.25], [2.23, 8.81, 39.25], [2.23, 8.8, 37.01], [-0.01, 8.81, 37.1], [-0.01, 8.8, 34.87], [2.23, 8.82, 34.76], [2.23, 8.82, 32.67], [-0.01, 8.85, 32.62], [2.24, 6.48, 43.64], [-0.0, 6.48, 43.84], [-0.01, 6.48, 41.49], [2.24, 6.48, 41.52], [2.23, 6.48, 39.25], [-0.01, 6.48, 39.25], [-0.01, 6.46, 36.98], [2.23, 6.47, 37.06], [2.23, 6.46, 34.8], [-0.01, 6.47, 34.71], [-0.01, 6.66, 32.54], [2.23, 6.51, 32.56], [2.24, 1.82, 43.64], [-0.0, 1.82, 43.84], [-0.01, 1.82, 41.49], [2.24, 1.82, 41.52], [2.23, 1.82, 39.25], [-0.01, 1.82, 39.25], [-0.01, 1.83, 36.95], [2.23, 1.82, 37.03], [2.23, 1.83, 34.74], [-0.01, 1.82, 34.68], [-0.01, 1.68, 32.55], [2.24, 1.75, 32.4], [2.24, 11.14, 43.64], [-0.0, 11.14, 43.84], [-0.01, 11.14, 41.49], [2.24, 11.14, 41.52], [2.23, 11.14, 39.25], [-0.01, 11.14, 39.25], [-0.01, 11.17, 36.99], [2.23, 11.13, 37.09], [2.23, 11.14, 34.86], [-0.01, 11.13, 34.73], [-0.01, 11.03, 32.63], [2.23, 11.1, 32.64]], "largest_force_eV_per_A": 0.036}, "notes_on_the_results": {"warnings": ["The Fermi level has reached r²SCAN's own conduction band, whose carriers hold it back, so the barriers are less sure. The edges are read just behind the relaxed atoms.", "A negative barrier's size isn't reliable, since the edges were corrected after the charge had settled, and the k-mesh misses the band's extremum. It means that there is little or no barrier, and that the other is about the gap."]}, "run_times": ["structure search with the learned potential PET-MAD and D3 (123 atoms): 126 s on 16 vCPUs (AMD EPYC).", "r²SCAN+rVV10 potentials and edges of a bulk crystal in our DFT code (3 atoms): 4 s on 16 vCPUs (AMD EPYC).", "HSE06 band edges of a bulk crystal in our DFT code (3 atoms): 9 s on 16 vCPUs (AMD EPYC).", "r²SCAN+rVV10 relaxation of a slab in our DFT code, 3 runs (60 to 123 atoms): 95 to 389 s each on 16 vCPUs (Intel Xeon).", "r²SCAN+rVV10 single point of a slab in our DFT code, 3 runs (60 to 123 atoms): 90 to 589 s each on 16 vCPUs (AMD EPYC, Intel Xeon)."]}